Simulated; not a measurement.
{"material": "I4₁/amd ZrSiO₄(100) on F-43m GaSb(110)", "family": "junctions of semiconductors and insulators", "design": {"substrate": "GaSb", "film": "ZrSiO4", "fit": 1}, "method": "One abrupt interface between two stoichiometric slabs in vacuum, at 0 K, with the film strained to the substrate. Indices are on the axes of each space group's standard setting. Each crystal was relaxed beforehand in r²SCAN+rVV10 in VASP. The learned potential PET-MAD ranked its faces and endings, and with D3 chose the arrangement, and but for magnetic metals and some other magnets set the film's thinning and inner displacements and each slab's far face, which DFT holds as they are. r²SCAN+rVV10 in our DFT code (PAW, 480 eV, dipole correction) relaxed up to 6 Å on each side of the interface, and the same atoms of each slab alone, for up to three pairs of endings. The values are those of the pair with the highest work of separation less the cost of its two cuts, which is the potential's less what the bare slabs gain in DFT. Band edges are those of the unstrained bulk crystals in HSE06, plus any spin–orbit shift from r²SCAN in VASP, lined up by the atoms' potentials in each slab's middle, and followed to the interface along any field there.", "check_against_measurements": {"summary": "The valence offsets were compared with published measurements on 103 pairs, whatever face was measured, and the conduction offsets on 40, many of them derived from measured gaps. They were 0.91 and 0.93 eV off (root mean square). Half of the valence offsets were within 0.38 eV, but 19 missed by over 1 eV, and the worst by 3.9 eV. Sorted afterwards, those with a face that is said to be made neutral by a partly filled plane, or with a warning of a field, did no better than predicting no change, and those with a gap of over 6 eV were about 1.2 eV off. The work and the dipole are unchecked. About a fifth of the library was added after this comparison: most of its magnets, ordered alloys and semimetals, every crystal of over 24 atoms, and those with Pr, Nd or a noble gas.", "properties": {"valence offset": {"bar": "missed, with a mean error in a change of 0.92 eV, against a bar of 0.35 and 1.76 for predicting no change", "least_change_taken_as_resolved": "0.95 eV"}, "conduction offset": {"bar": "missed, with a mean error in a change of 0.70 eV, against a bar of 0.35 and 1.42 for predicting no change", "least_change_taken_as_resolved": "0.95 eV"}}}, "known_limit": "Our DFT code often warns that a k-mesh, which is shifted off Γ, lacks the crystal's symmetry. For 107 bulk crystals with that warning, the HSE06 gaps were within 0.1 eV of VASP's. Its effect on the slabs is untested.", "warnings": ["Nothing tests how far the two crystals would react in time, or whether this interface could be grown. Other faces, endings or oxygen contents can give very different values."], "substrate": {"formula": "GaSb", "space_group": "F-43m", "lattice_lengths_A": [6.11, 6.11, 6.11], "face": "(110)", "cells_in_the_ending": 1, "outer_planes_before_relaxing": "GaSb, GaSb at 2.2 Å", "on_the_relaxed_bare_face": "each element's outermost atom lies at a depth of 0.0 Å for Sb and 0.8 Å for Ga", "hse06_gap_eV": 0.61, "r2scan_rvv10_gap_without_spin_orbit_coupling_eV": 0.49, "spin_orbit_coupling_included": true, "bare_ionisation_energy_eV": 4.57, "bare_electron_affinity_eV": 3.95}, "film": {"formula": "ZrSiO4", "space_group": "I4_1/amd", "lattice_lengths_A": [6.605, 6.605, 5.99], "face": "(100)", "cells_in_the_ending": 1, "outer_planes_before_relaxing": "O₂, Zr₂Si₂O₄ at 1.2 Å, O₂ at 2.4 Å", "on_the_relaxed_bare_face": "each element's outermost atom lies at a depth of 0.0 Å for O, 1.0 Å for Si and 1.2 Å for Zr", "note": "The lattice lengths are the unstrained crystal's, and the bare levels the strained film's.", "hse06_gap_eV": 6.49, "r2scan_rvv10_gap_without_spin_orbit_coupling_eV": 5.27, "spin_orbit_coupling_included": true, "bare_ionisation_energy_eV": 9.0, "bare_electron_affinity_eV": 2.51}, "fit": "2 cells of ZrSiO₄(100) on 3 of GaSb(110), with [001] along [001], in 79.2 Å² and 210 atoms; the film is strained by +2.0% and −1.9% in the plane and −0.1% along its normal", "values": {"valence_offset_eV": -4.63, "conduction_offset_eV": 1.25, "work_of_separation_J_per_m2": 0.78, "shortest_distance_across_A": 2.0, "interface_dipole_eV": -0.2, "alignment": "straddling (type I), with the lower conduction edge in GaSb and the higher valence edge in GaSb"}, "standard_errors": {}, "definitions": {"valence_offset_eV": "The film's valence edge less the substrate's.", "conduction_offset_eV": "The film's conduction edge less the substrate's.", "work_of_separation_J_per_m2": "The energy to part the interface into two relaxed slabs, with the film still strained.", "shortest_distance_across_A": "The shortest distance between an atom of the substrate and one of the film.", "interface_dipole_eV": "How far joining raises the film's levels against the substrate's, from where a common vacuum level puts them."}, "search": ["the learned potential PET-MAD, with D3's dispersion, relaxed 32 placings, and has a work of separation of 0.85 J/m² for this one", "GaSb ends, before relaxing and in one cell of its face, in GaSb, GaSb at 2.2 Å", "ZrSiO₄ ends, before relaxing and in one cell of its face, in O₂, Zr₂Si₂O₄ at 1.2 Å, O₂ at 2.4 Å"], "other_endings": [], "bonding": "shortest distance across 2.00 Å (O–Ga, the film's atom first); contacts within 1.17 times their covalent radii and 0.7 Å of both atoms' shortest: O–Ga 3.8 per nm² at 2.00–2.06 Å, Zr–Sb 3.8 per nm² at 3.15–3.19 Å", "structure": {"cell_A": [[0.0, 6.11, 0.0], [-12.961, 0.0, 0.0], [0.0, 0.0, 56.0]], "symbols": "Ga Sb Ga Sb Ga Sb Ga Sb Ga Sb Ga Sb Ga Sb Ga Sb Ga Sb Ga Sb Ga Sb Ga Sb Ga Sb Ga Sb Ga Sb Ga Sb Ga Sb Ga Sb Ga Sb Ga Sb Ga Sb Ga Sb Ga Sb Ga Sb Ga Sb Ga Sb Ga Sb Ga Sb Ga Sb Ga Sb Ga Sb Ga Sb Ga Sb O O Zr Zr Si Si O O O O O O O O Zr Zr Si Si O O O O O O O O Zr Zr Si Si O O O O O O O O Zr Zr Si Si O O O O O O O O Zr Zr Si Si O O O O O O O O Zr Zr Si Si O O O O O O O O Zr Zr Si Si O O O O O O O O Zr Zr Si Si O O O O O O O O Zr Zr Si Si O O O O O O O O Zr Zr Si Si O O O O O O O O Zr Zr Si Si O O O O O O O O Zr Zr Si Si O O O O O O", "substrate_atoms": 66, "positions_from_the_learned_potential_A": [[-4.33, 0.46, 7.57], [-6.49, 1.74, 6.8], [-6.48, 3.03, 9.13], [-4.32, 4.57, 9.26], [-8.64, 0.01, 11.4], [-6.48, 1.55, 11.37], [-6.48, 3.05, 13.55], [-8.64, 4.58, 13.55], [-8.64, 0.0, 15.71], [-6.48, 1.53, 15.71], [-6.48, 3.05, 17.87], [-8.64, 4.58, 17.87], [-8.64, 0.0, 20.03], [-6.48, 1.53, 20.03], [-6.48, 3.05, 22.19], [-8.64, 4.58, 22.19], [-8.66, 6.09, 24.39], [-6.5, 1.52, 24.32], [-6.48, 3.04, 26.48], [-8.65, 4.52, 26.53], [-8.52, 0.09, 28.58], [-6.41, 1.66, 28.64], [-0.01, 0.46, 7.57], [-2.17, 1.74, 6.8], [-2.16, 3.03, 9.13], [-12.96, 4.57, 9.26], [-4.32, 0.01, 11.4], [-2.16, 1.55, 11.37], [-2.16, 3.05, 13.55], [-4.32, 4.58, 13.55], [-4.32, 0.0, 15.71], [-2.16, 1.53, 15.71], [-2.16, 3.05, 17.87], [-4.32, 4.58, 17.87], [-4.32, 0.0, 20.03], [-2.16, 1.53, 20.03], [-2.16, 3.05, 22.19], [-4.32, 4.58, 22.19], [-4.32, 0.02, 24.34], [-2.15, 1.52, 24.32], [-2.18, 3.04, 26.48], [-4.33, 4.56, 26.44], [-4.33, 0.0, 28.56], [-2.24, 1.66, 28.65], [-8.65, 0.46, 7.57], [-10.81, 1.74, 6.8], [-10.8, 3.03, 9.13], [-8.64, 4.57, 9.26], [-12.96, 0.01, 11.4], [-10.8, 1.55, 11.37], [-10.8, 3.05, 13.55], [0.0, 4.58, 13.55], [0.0, 0.0, 15.71], [-10.8, 1.53, 15.71], [-10.8, 3.05, 17.87], [0.0, 4.58, 17.87], [0.0, 0.0, 20.03], [-10.8, 1.53, 20.03], [-10.8, 3.05, 22.19], [0.0, 4.58, 22.19], [-12.95, 6.09, 24.39], [-10.8, 1.54, 24.35], [-10.81, 2.98, 26.58], [-0.01, 4.52, 26.53], [-0.14, 0.09, 28.58], [-10.81, 1.53, 28.73], [-7.57, 1.66, 49.2], [-10.81, 2.63, 49.2], [-10.81, 4.35, 47.99], [-7.57, 6.05, 47.99], [-7.57, 2.87, 48.16], [-10.81, 1.42, 48.15], [-8.74, 4.04, 48.17], [-9.63, 0.26, 48.17], [-6.39, 4.04, 48.17], [-5.5, 0.26, 48.17], [-10.81, 2.41, 46.81], [-7.56, 1.89, 46.81], [-10.81, 4.85, 45.97], [-7.57, 5.56, 45.97], [-7.57, 1.41, 44.76], [-10.81, 2.88, 44.76], [-10.81, 5.95, 44.75], [-7.57, 4.46, 44.75], [-5.53, 0.93, 44.75], [-6.36, 3.37, 44.75], [-9.6, 0.93, 44.75], [-8.77, 3.37, 44.75], [-7.57, 5.53, 43.53], [-10.81, 4.88, 43.54], [-7.57, 1.83, 42.68], [-10.8, 2.47, 42.68], [-10.8, 4.45, 41.46], [-7.57, 5.96, 41.46], [-7.56, 2.9, 41.46], [-10.81, 1.4, 41.46], [-8.76, 4.0, 41.46], [-9.61, 0.3, 41.45], [-6.36, 4.0, 41.46], [-5.53, 0.3, 41.46], [-10.81, 2.47, 40.24], [-7.57, 1.83, 40.24], [-10.81, 4.88, 39.38], [-7.56, 5.53, 39.38], [-7.56, 1.39, 38.16], [-10.81, 2.9, 38.16], [-10.8, 5.96, 38.16], [-7.57, 4.45, 38.16], [-5.52, 0.94, 38.16], [-6.37, 3.36, 38.16], [-9.6, 0.94, 38.16], [-8.77, 3.35, 38.16], [-7.57, 5.53, 36.94], [-10.81, 4.88, 36.94], [-7.57, 1.83, 36.08], [-10.8, 2.47, 36.08], [-10.8, 4.43, 34.9], [-7.58, 5.95, 34.88], [-7.56, 2.9, 34.88], [-10.8, 1.4, 34.87], [-8.75, 4.0, 34.85], [-9.6, 0.31, 34.86], [-6.36, 3.99, 34.86], [-5.53, 0.31, 34.84], [-10.81, 2.48, 33.65], [-7.54, 1.83, 33.65], [-10.8, 4.86, 32.86], [-7.56, 5.52, 32.76], [-7.58, 1.38, 31.63], [-10.8, 2.94, 31.59], [-10.81, 5.91, 31.6], [-7.59, 4.46, 31.52], [-5.51, 0.98, 31.66], [-6.33, 3.41, 31.55], [-9.61, 0.93, 31.64], [-8.72, 3.28, 31.53], [-7.75, 5.55, 30.32], [-4.32, 5.07, 30.25], [-1.09, 1.66, 49.2], [-4.33, 2.63, 49.2], [-4.33, 4.35, 47.99], [-1.09, 6.05, 47.99], [-1.09, 2.87, 48.16], [-4.33, 1.42, 48.15], [-2.26, 4.04, 48.17], [-3.15, 0.26, 48.17], [-12.87, 4.04, 48.17], [-11.98, 0.26, 48.17], [-4.33, 2.41, 46.81], [-1.08, 1.89, 46.81], [-4.33, 4.85, 45.97], [-1.09, 5.56, 45.97], [-1.09, 1.41, 44.76], [-4.33, 2.88, 44.76], [-4.33, 5.95, 44.75], [-1.09, 4.46, 44.75], [-12.01, 0.93, 44.75], [-12.84, 3.37, 44.75], [-3.12, 0.93, 44.75], [-2.29, 3.37, 44.75], [-1.09, 5.53, 43.53], [-4.32, 4.88, 43.54], [-1.09, 1.83, 42.68], [-4.32, 2.47, 42.68], [-4.32, 4.45, 41.46], [-1.09, 5.96, 41.46], [-1.08, 2.9, 41.46], [-4.33, 1.4, 41.46], [-2.28, 4.0, 41.46], [-3.13, 0.3, 41.45], [-12.84, 4.0, 41.46], [-12.01, 0.3, 41.46], [-4.33, 2.47, 40.24], [-1.08, 1.83, 40.24], [-4.33, 4.88, 39.38], [-1.08, 5.53, 39.38], [-1.08, 1.39, 38.16], [-4.33, 2.9, 38.16], [-4.32, 5.96, 38.16], [-1.09, 4.45, 38.16], [-12.0, 0.94, 38.16], [-12.85, 3.36, 38.16], [-3.12, 0.94, 38.16], [-2.29, 3.35, 38.16], [-1.09, 5.53, 36.94], [-4.32, 4.88, 36.94], [-1.09, 1.83, 36.08], [-4.32, 2.47, 36.08], [-4.32, 4.46, 34.9], [-1.07, 5.95, 34.88], [-1.09, 2.9, 34.88], [-4.32, 1.39, 34.88], [-2.29, 4.0, 34.85], [-3.13, 0.3, 34.84], [-12.86, 4.0, 34.86], [-12.01, 0.31, 34.86], [-4.33, 2.5, 33.66], [-1.11, 1.83, 33.65], [-4.33, 4.85, 32.76], [-1.09, 5.52, 32.76], [-1.07, 1.38, 31.63], [-4.32, 2.92, 31.68], [-4.32, 5.98, 31.59], [-1.06, 4.46, 31.52], [-12.0, 0.93, 31.64], [-12.89, 3.28, 31.52], [-3.13, 0.98, 31.67], [-2.32, 3.42, 31.55], [-0.9, 5.55, 30.32], [-10.8, 4.78, 30.46]], "relaxed_positions_A": [[-4.33, 0.46, 7.57], [-6.49, 1.74, 6.8], [-6.48, 3.03, 9.13], [-4.32, 4.57, 9.26], [-8.64, 0.01, 11.4], [-6.48, 1.55, 11.37], [-6.48, 3.05, 13.55], [-8.64, 4.58, 13.55], [-8.64, 0.0, 15.71], [-6.48, 1.53, 15.71], [-6.48, 3.05, 17.87], [-8.64, 4.58, 17.87], [-8.64, 0.0, 20.03], [-6.48, 1.53, 20.03], [-6.48, 3.05, 22.19], [-8.64, 4.58, 22.19], [-8.66, 6.09, 24.37], [-6.5, 1.51, 24.33], [-6.47, 3.06, 26.45], [-8.65, 4.53, 26.53], [-8.53, 0.11, 28.55], [-6.4, 1.68, 28.65], [-0.01, 0.46, 7.57], [-2.17, 1.74, 6.8], [-2.16, 3.03, 9.13], [-12.96, 4.57, 9.26], [-4.32, 0.01, 11.4], [-2.16, 1.55, 11.37], [-2.16, 3.05, 13.55], [-4.32, 4.58, 13.55], [-4.32, 0.0, 15.71], [-2.16, 1.53, 15.71], [-2.16, 3.05, 17.87], [-4.32, 4.58, 17.87], [-4.32, 0.0, 20.03], [-2.16, 1.53, 20.03], [-2.16, 3.05, 22.19], [-4.32, 4.58, 22.19], [-4.32, 0.03, 24.32], [-2.15, 1.51, 24.33], [-2.18, 3.06, 26.45], [-4.32, 4.57, 26.44], [-4.32, -0.02, 28.57], [-2.25, 1.68, 28.65], [-8.65, 0.46, 7.57], [-10.81, 1.74, 6.8], [-10.8, 3.03, 9.13], [-8.64, 4.57, 9.26], [-12.96, 0.01, 11.4], [-10.8, 1.55, 11.37], [-10.8, 3.05, 13.55], [0.0, 4.58, 13.55], [0.0, 0.0, 15.71], [-10.8, 1.53, 15.71], [-10.8, 3.05, 17.87], [0.0, 4.58, 17.87], [0.0, 0.0, 20.03], [-10.8, 1.53, 20.03], [-10.8, 3.05, 22.19], [0.0, 4.58, 22.19], [-12.95, 6.09, 24.37], [-10.8, 1.52, 24.35], [-10.8, 3.0, 26.54], [0.0, 4.53, 26.53], [-0.12, 0.11, 28.55], [-10.8, 1.57, 28.73], [-7.57, 1.67, 49.21], [-10.8, 2.63, 49.21], [-10.81, 4.36, 47.99], [-7.57, 6.05, 47.99], [-7.57, 2.88, 48.16], [-10.81, 1.42, 48.16], [-8.74, 4.04, 48.18], [-9.63, 0.26, 48.17], [-6.39, 4.04, 48.18], [-5.5, 0.26, 48.18], [-10.81, 2.41, 46.81], [-7.56, 1.89, 46.81], [-10.81, 4.86, 45.97], [-7.56, 5.56, 45.97], [-7.56, 1.42, 44.76], [-10.81, 2.89, 44.76], [-10.81, 5.95, 44.76], [-7.56, 4.46, 44.75], [-5.53, 0.93, 44.75], [-6.36, 3.37, 44.75], [-9.6, 0.93, 44.75], [-8.77, 3.37, 44.76], [-7.57, 5.53, 43.54], [-10.8, 4.88, 43.54], [-7.57, 1.83, 42.68], [-10.8, 2.47, 42.68], [-10.8, 4.45, 41.46], [-7.57, 5.96, 41.46], [-7.56, 2.9, 41.46], [-10.81, 1.4, 41.46], [-8.76, 4.0, 41.46], [-9.61, 0.31, 41.46], [-6.36, 4.0, 41.46], [-5.53, 0.3, 41.46], [-10.81, 2.48, 40.24], [-7.56, 1.83, 40.24], [-10.81, 4.88, 39.38], [-7.56, 5.53, 39.38], [-7.56, 1.39, 38.16], [-10.81, 2.91, 38.16], [-10.8, 5.96, 38.16], [-7.57, 4.46, 38.16], [-5.52, 0.95, 38.16], [-6.37, 3.36, 38.16], [-9.6, 0.95, 38.16], [-8.77, 3.36, 38.16], [-7.57, 5.53, 36.94], [-10.8, 4.88, 36.94], [-7.57, 1.83, 36.08], [-10.8, 2.47, 36.08], [-10.8, 4.44, 34.87], [-7.57, 5.95, 34.86], [-7.56, 2.9, 34.87], [-10.8, 1.4, 34.86], [-8.75, 4.0, 34.86], [-9.6, 0.31, 34.87], [-6.35, 4.0, 34.87], [-5.53, 0.31, 34.86], [-10.8, 2.49, 33.65], [-7.54, 1.83, 33.65], [-10.81, 4.89, 32.86], [-7.57, 5.51, 32.77], [-7.58, 1.38, 31.61], [-10.8, 2.94, 31.56], [-10.8, 5.92, 31.59], [-7.59, 4.46, 31.51], [-5.52, 0.98, 31.69], [-6.33, 3.43, 31.57], [-9.61, 0.93, 31.64], [-8.72, 3.28, 31.5], [-7.72, 5.57, 30.33], [-4.32, 5.05, 30.28], [-1.09, 1.67, 49.21], [-4.32, 2.63, 49.21], [-4.33, 4.36, 47.99], [-1.09, 6.05, 47.99], [-1.09, 2.88, 48.16], [-4.33, 1.42, 48.16], [-2.26, 4.04, 48.18], [-3.15, 0.26, 48.17], [-12.87, 4.04, 48.18], [-11.98, 0.26, 48.18], [-4.33, 2.41, 46.81], [-1.08, 1.89, 46.81], [-4.33, 4.86, 45.97], [-1.08, 5.56, 45.97], [-1.08, 1.42, 44.76], [-4.32, 2.89, 44.76], [-4.33, 5.95, 44.76], [-1.08, 4.46, 44.75], [-12.01, 0.93, 44.75], [-12.84, 3.37, 44.75], [-3.12, 0.93, 44.75], [-2.29, 3.37, 44.76], [-1.09, 5.53, 43.54], [-4.32, 4.88, 43.54], [-1.09, 1.83, 42.68], [-4.32, 2.47, 42.68], [-4.32, 4.45, 41.46], [-1.09, 5.96, 41.46], [-1.08, 2.9, 41.46], [-4.33, 1.4, 41.46], [-2.28, 4.0, 41.46], [-3.13, 0.31, 41.46], [-12.84, 4.0, 41.46], [-12.01, 0.3, 41.46], [-4.33, 2.48, 40.24], [-1.08, 1.83, 40.24], [-4.33, 4.88, 39.38], [-1.08, 5.53, 39.38], [-1.08, 1.39, 38.16], [-4.33, 2.91, 38.16], [-4.32, 5.96, 38.16], [-1.09, 4.46, 38.16], [-12.0, 0.95, 38.16], [-12.85, 3.36, 38.16], [-3.12, 0.95, 38.16], [-2.29, 3.36, 38.16], [-1.09, 5.53, 36.94], [-4.32, 4.88, 36.94], [-1.09, 1.83, 36.08], [-4.32, 2.47, 36.08], [-4.32, 4.46, 34.88], [-1.07, 5.95, 34.86], [-1.09, 2.9, 34.87], [-4.32, 1.4, 34.87], [-2.29, 4.0, 34.87], [-3.12, 0.31, 34.85], [-12.85, 4.0, 34.87], [-12.01, 0.31, 34.88], [-4.32, 2.51, 33.66], [-1.1, 1.83, 33.65], [-4.33, 4.86, 32.77], [-1.08, 5.51, 32.77], [-1.07, 1.38, 31.61], [-4.32, 2.94, 31.65], [-4.32, 5.99, 31.6], [-1.06, 4.46, 31.51], [-12.0, 0.94, 31.64], [-12.89, 3.28, 31.5], [-3.13, 0.98, 31.69], [-2.32, 3.43, 31.57], [-0.92, 5.57, 30.33], [-10.8, 4.79, 30.45]], "largest_force_eV_per_A": 0.074}, "run_times": ["structure search with the learned potential PET-MAD and D3 (210 atoms): 580 s on 16 vCPUs (AMD EPYC).", "r²SCAN+rVV10 potentials and edges of a bulk crystal in our DFT code, 2 runs (2 to 12 atoms): 4 to 5 s each on 16 vCPUs (AMD EPYC).", "HSE06 band edges of a bulk crystal in our DFT code, 2 runs (2 to 12 atoms): 8 to 9 s each on 16 vCPUs (AMD EPYC).", "r²SCAN+rVV10 relaxation of a slab in our DFT code, 3 runs (66 to 210 atoms): 51 to 1,014 s each on 16 vCPUs (AMD EPYC).", "r²SCAN+rVV10 single point of a slab in our DFT code, 3 runs (66 to 210 atoms): 42 to 303 s each on 16 vCPUs (AMD EPYC)."]}